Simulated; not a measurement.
{"property": "how strain changes a point defect's energies", "host": "wurtzite ZnO", "formula": "ZnO", "defect": "Cd on a site of Zn", "symbol": "Cd_Zn", "method": "Plane-wave PAW DFT, in a supercell of 140 sites with one k-point away from Γ, Gaussian smearing of 0.01 eV and no symmetry, at 0 K and without vibrations, dispersion or spin–orbit coupling. Each charge starts from its own lowest site, structure and spin, which a search of many sites, rebonded shapes and random moves had found in r²SCAN and HSE06, without strain. HSE06 relaxed the atoms to 0.005 eV/Å without strain, and to 0.01 at each strain of the series. DD-r²SCAN and r²SCAN each moved the atoms again, without strain. Each method has its own lattice and elastic constants, and its cutoff's middle is 510 eV in HSE06, 570 eV in DD-r²SCAN and 570 eV in r²SCAN. DD-r²SCAN is a dielectric-dependent global hybrid on r²SCAN, whose 23.1% of exact exchange is the inverse of r²SCAN's optical permittivity. Each relaxed cell was searched for lower electronic states. A strained one starts from the unstrained structure and magnetic order, so another form may come lower under strain. Dipoles come from the stress less the perfect supercell's, averaged over the defect's own symmetry.", "known_error": "Against measurements, and as a share of their mean size, HSE06 missed the volumes of 12 dopants in Si, Ge, GaAs and diamond by 20% on average, the pressure shifts of 16 levels in Si, Ge, GaAs and InP by 19%, and the traceless dipoles of 6 defects in Si and diamond by 26%, with every clear sign right. Most of those levels' shifts are largely the band's own. No other host was checked, and so no oxide or nitride.", "definitions": "Strain and stress are positive in tension. The conventional cell's a lies along x and its b in the plane of x and y, and tensors are listed as xx, yy, zz, yz, xz and xy. The elastic dipole is minus the formation energy's slope in the strain, with the atoms' chemical potentials fixed. The relaxation volume is that energy's slope in the pressure, where 1 Å³ is 6.24 meV/GPa. It's the crystal's change of volume at a fixed number of sites. An atom's listed neighbours are only its nearest, and may leave out bonds that are over about a tenth longer. Under biaxial strain the crystal is a film on the named plane with a free face, and under uniaxial stress a bar along the named direction with free sides, both by linear elasticity. The values hold only for the printed form and its copies under the host's symmetry. Any form on an unlike site or along an unlike bond (basal instead of along c, or the reverse) wasn't strained, though it can lie close in energy and have slopes of the other sign.", "notes": [], "host_crystal": {"space_group": "P6_3mc", "a_b_c_Å": {"HSE06": [3.249, 3.249, 5.221], "DD-r²SCAN": [3.226, 3.226, 5.176], "r²SCAN": [3.236, 3.236, 5.211]}, "volume_per_atom_Å3": {"HSE06": 11.94, "DD-r²SCAN": 11.66, "r²SCAN": 11.81}, "bulk_modulus_GPa": {"HSE06": 145, "DD-r²SCAN": 158, "r²SCAN": 150}, "elastic_constants_in_HSE06_GPa": {"C11": 213, "C12": 121, "C13": 105, "C33": 219, "C44": 43, "C66": 46}, "band_gap_eV": {"HSE06": 2.52, "DD-r²SCAN": 3.41, "r²SCAN": 1.26}, "gap_under_pressure_meV_per_GPa": {"HSE06": 16.1, "DD-r²SCAN": 15.4, "r²SCAN": 10.3}}, "states": [{"charge": 0, "net_spin_μB": 0, "structure_in_HSE06": {"point_group_within_0.1_Å": "3m", "in_words": "One Cd has 4 O at 2.16 to 2.17 Å, and lies on a site of Zn, which in the perfect crystal has 4 neighbours at a mean 1.98 Å.", "nearest_atoms_Å": ["Cd 0.00 0.00 0.00", "O -1.77 1.03 -0.67", "O 1.77 1.03 -0.67", "O 0.00 -2.05 -0.67", "O 0.00 0.00 2.17"]}, "Bader_charges_and_volumes_in_HSE06": "Cd +1.24 e and 15.8 Å³; the perfect host's O -1.31 e and 13.4 Å³; the perfect host's Zn +1.31 e and 10.4 Å³", "elastic_dipole_eV": {"HSE06": [6.9, 6.9, 6.5, 0.0, 0.0, 0.0], "DD-r²SCAN": [7.4, 7.4, 6.9, 0.0, 0.0, 0.0], "r²SCAN": [7.2, 7.2, 6.7, 0.0, 0.0, 0.0]}, "relaxation_volume_Å3": {"HSE06": 7.5, "DD-r²SCAN": 7.3, "r²SCAN": 7.5}, "slopes_of_the_formation_energy": {"meV_per_%_of_biaxial_strain": {"(0 0 1)": {"HSE06": -76, "DD-r²SCAN": -78, "r²SCAN": -75}}, "meV_per_%_of_strain_under_uniaxial_stress": {"[1 0 0]": {"HSE06": -22, "DD-r²SCAN": -21, "r²SCAN": -20}}}}], "agreement_of_the_methods": "Each of the defect's volumes and slopes has 3 methods. Of the 3 that aren't close to zero, they agree on every sign, and their range is a median 4% of the largest size.", "series_in_HSE06": {"hydrostatic_pressure": {"volume_change_%": [-1.5, 0.0, 1.5], "pressure_GPa": [2.25, 0.0, -2.1], "band_gap_eV": [2.559, 2.524, 2.489], "charge_0": {"change_in_formation_energy_meV": [103, 0, -100], "mean_distance_from_Cd_to_its_4_nearest_O_Å": [2.152, 2.161, 2.17]}}, "biaxial_strain_on_(0 0 1)": {"strain_%": [-2.0, -1.0, 0.0, 1.0, 2.0], "stress_GPa": [-4.88, -2.39, 0.0, 2.27, 4.43], "volume_change_per_unit_strain": 1.04, "band_gap_eV": [2.508, 2.519, 2.524, 2.523, 2.516], "charge_0": {"change_in_formation_energy_meV": [145, 75, 0, -78, -158], "mean_distance_from_Cd_to_its_4_nearest_O_Å": [2.147, 2.154, 2.161, 2.168, 2.177]}}, "uniaxial_stress_along_[1 0 0]": {"strain_%": [-1.0, 0.0, 1.0], "stress_GPa": [-1.33, 0.0, 1.3], "volume_change_per_unit_strain": 0.29, "band_gap_eV": [2.506, 2.524, 2.507], "charge_0": {"change_in_formation_energy_meV": [21, 0, -22], "mean_distance_from_Cd_to_its_4_nearest_O_Å": [2.159, 2.161, 2.163]}}}, "run_times": ["HSE06 relaxation and search for lower states of the perfect supercell, in the DFT code (140 atoms): 24 s on one H200.", "HSE06 relaxation and search for lower states, in the DFT code (140 atoms): 33 s on one H100.", "HSE06 relaxations and searches for lower states under strain of the perfect supercell, in the DFT code (140 atoms): 40 s on one H100.", "HSE06 relaxations and searches for lower states under strain of the perfect supercell, in the DFT code, 2 runs (140 atoms): 40 to 72 s each on one H200.", "HSE06 relaxations and searches for lower states under strain, in the DFT code (140 atoms): 152 s on one H100.", "DD-r²SCAN relaxation and search for lower states of the perfect supercell, in the DFT code (140 atoms): 31 s on one H200.", "DD-r²SCAN relaxation and search for lower states, in the DFT code (140 atoms): 34 s on one H100.", "r²SCAN relaxation and search for lower states of the perfect supercell, in the DFT code (140 atoms): 112 s on 8 vCPUs (AMD EPYC).", "r²SCAN relaxation and search for lower states, in the DFT code (140 atoms): 101 s on 8 vCPUs (Intel Xeon)."]}